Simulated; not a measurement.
{"formula": "FeVTe4", "space_group": "Pmn2_1", "property": "magnetic ground state among collinear orders", "method": {"name": "r²SCAN+rVV10", "program": "dft", "known_error": "On metals of V to Ni other than oxides and halides in our tests, it told rightly whether a magnet has a net moment or is an antiferromagnet in 82 of 96, made strong magnets' net moments 14% too large on average, and gave moments to 13 of 22 that have no magnetic order. Its competing phases and elements may have used any of our builds. Put on one zero, their energies agreed within 0.13 meV per atom in nine of ten, but about one magnetic run in fifty ended in another state."}, "notes": ["The moments are spins alone, and a site's is that within a sphere whose radius is about 0.4 of its atom's shortest bond.", "A label such as Fe1 counts that element's sites, in the structure's order.", "The values with spin–orbit coupling rest on a further run, with no atom moved and the spins started along c. All the others leave it out.", "Moments that are too large can reverse the polarisation's sign, as they do in iron.", "In our tests, without rVV10, r²SCAN made most magnetic metals' net moments too large, a few by over half. A weak moment can be several times too large, and even a large one may not be real."], "caution": "Some of these results are doubtful; see the notes after them.", "structure": {"cell": {"a": 3.658, "b": 12.541, "c": 13.038}, "sites": [["Fe", "2a", 0, 0.0384, 0], ["Fe", "2a", 0, 0.2604, 0.4899], ["V", "2a", 0, 0.5436, 0.003], ["V", "2a", 0, 0.7646, 0.494], ["Te", "2a", 0, 0.0705, 0.3941], ["Te", "2a", 0, 0.175, 0.8542], ["Te", "2a", 0, 0.3487, 0.1073], ["Te", "2a", 0, 0.3933, 0.6405], ["Te", "2a", 0, 0.5694, 0.392], ["Te", "2a", 0, 0.6857, 0.8558], ["Te", "2a", 0, 0.8479, 0.0929], ["Te", "2a", 0, 0.9125, 0.6378]], "relaxed_in": "r²SCAN+rVV10", "starting_structure": "a guess, made by putting other elements into a known structure and scaling its cell"}, "values": {"magnetic_order": "ferrimagnetic", "kind_of_order_is_decided_in_this_method": true, "net_moment_μB_per_formula_unit": 0.82, "magnetisation_T": 0.064, "site_moments_μB": {"Fe1": 2.56, "Fe2": 2.38, "V1": -1.42, "V2": -1.51, "Te1": -0.16, "Te2": 0.07, "Te3": 0.09, "Te4": 0.07, "Te5": 0.1, "Te7": -0.16}, "spin_polarisation_at_fermi_level_percent": -5, "with_spin_orbit": {"sizes_of_spin_moments_μB": {"Fe": {"from": 2.37, "to": 2.53}, "V": 1.49, "Te": {"from": 0.01, "to": 0.16}}, "net_spin_moment_μB_per_formula_unit": 0.75}, "without_it_on_the_same_k_points": {"sizes_of_spin_moments_μB": {"Fe": {"from": 2.36, "to": 2.52}, "V": 1.47, "Te": {"from": 0.01, "to": 0.17}}, "net_spin_moment_μB_per_formula_unit": 0.78}, "list_of_orders": [{"order": "the ground state's order (spins opposed in all of the Fe2–V1 pairs at 3.07 Å, none of the Fe1–Fe2 pairs at 4.17 Å, none of the V1–V2 pairs at 4.27 Å, all of the Fe2–V2 pairs at 6.74 Å and none of the Fe1–Fe1 pairs at 6.84 Å)", "energy_meV_per_magnetic_atom": 0}, {"order": "spins opposed in all of the Fe2–V1 pairs at 3.07 Å, none of the Fe1–Fe2 pairs at 4.17 Å, none of the V1–V2 pairs at 4.27 Å, none of the Fe2–V2 pairs at 6.74 Å and all of the Fe1–Fe1 pairs at 6.84 Å", "energy_meV_per_magnetic_atom": 12.2}, {"order": "spins opposed in all of the Fe2–V1 pairs at 3.07 Å, all of the Fe1–Fe2 pairs at 4.17 Å, none of the V1–V2 pairs at 4.27 Å, none of the Fe2–V2 pairs at 6.74 Å and none of the Fe1–Fe1 pairs at 6.84 Å", "energy_meV_per_magnetic_atom": 12.6}]}, "ground_state": {"method": "r²SCAN+rVV10", "program": "dft", "energy_above_hull_meV_per_atom": 71}, "notes_on_the_results": {"notes": ["By their coarse meshes of k-points, the list's energies can be several meV off.", "The polarisation is averaged over about 0.1 eV, and is negative since it favours the minority spin.", "Spins are opposed in all of the Fe2–V1 pairs at 3.07 Å and in all of the Fe1–V2 pairs at 3.08 Å.", "This is the lowest state found from 65 collinear starts. The list's distances and energies, per Fe or V atom, are from rougher runs with fewer k-points, on the structure relaxed from parallel spins. Some spins of a parallel start turned over by themselves, so there is no relaxed parallel state to compare with. The list leaves out further states, from +14.3 up."]}}